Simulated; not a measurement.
{"formula": "RhPdP", "space_group": "P4/nmm", "property": "orbital make-up of the electronic states", "method": {"name": "r²SCAN, with Löwdin's projections of the states", "program": "our DFT code", "known_error": "In our tests on 61 crystals, our DFT code and VASP agreed within 0.05 eV on a centre and 1 point on a share nine times in ten, but another choice of orbitals often changes a share by 10 to 60% of itself, and typically moves a centre by 0.1 eV, or by 0.3 for an early metal's d and 0.7 for a metal's p."}, "notes": ["Our DFT code projects the states on free atoms' orbitals, made orthogonal by Löwdin's method, and our own script averages over energy, so counts and shares are approximate.", "A shell's centre is the mean energy of the middle 80% of its filled states, over all its element's atoms, and its marks are the means around their 10% and 90% points. Its count includes its share of the bonds, so a formally empty shell has one too.", "Energies are from the Fermi level, and states are counted down to −12 eV, or −17 for P 3p. A shell may have gaps between its marks, so its centre is a mean and needn't be a level. Weight in a distant band can pull a mark far out, and the centre too.", "Densities of states are of both spins, and are converged to about 5%, except beside narrow peaks and in dips. Those at the Fermi level are averaged over about 0.1 eV, so beside a steep edge they take in its tail.", "The rest of the states lies in shells that aren't named, such as most elements' outer s, or in no orbital, as between the atoms. Most metals' empty p shells aren't projected on, so their neighbours' counts and shares take in part of that weight."], "caution": "The crystal's structure or ground state is in some doubt; see the notes after the results.", "structure": {"origin_choice": 2, "cell": {"a": 3.816, "c": 5.926}, "sites": [["Rh", "2a", 0.75, 0.25, 0], ["Pd", "2c", 0.25, 0.25, 0.39], ["P", "2c", 0.25, 0.25, 0.7701]], "relaxed_in": "r²SCAN", "starting_structure": "a guess, made by putting other elements into another crystal's structure, and relaxing or resizing it with learned potentials"}, "values": {"filled_shells": {"Rh 4d": {"electrons_per_atom": 8.1, "centre_eV": -3.85, "lower_mark_eV": -6.7, "upper_mark_eV": -1.6}, "Pd 4d": {"electrons_per_atom": 9.2, "centre_eV": -3.25, "lower_mark_eV": -5.5, "upper_mark_eV": -1.6}, "P 3p": {"electrons_per_atom": 3.4, "centre_eV": -5.75, "lower_mark_eV": -7.4, "upper_mark_eV": -2.1}}, "states_at_the_fermi_level_per_eV_per_atom": 0.17, "mean_states_per_eV_per_atom_in_ranges_from_the_fermi_level": {"−1.5 to 0 eV": 0.38, "−0.3 to 0 eV": 0.12, "0 to 0.3 eV": 0.19, "0 to 1.5 eV": 0.51}, "shares_at_the_fermi_level_percent": {"Pd 4d": 39, "P 3p": 26, "Rh 4d": 19, "the rest": 16}, "states_at_the_fermi_level_per_eV_per_atom_of_its_element": {"Rh 4d": 0.097, "Pd 4d": 0.2, "P 3p": 0.13}}, "ground_state": {"method": "r²SCAN", "program": "our DFT code", "energy_above_hull_meV_per_atom": 13, "magnetic_order": "none"}, "notes_on_the_results": {"notes": ["Within 1.5 eV of the Fermi level the density of states, per eV and atom and averaged over about 0.1 eV, is highest (0.88) at +1.20 eV. Within 1.5 eV of the Fermi level it is lowest (0.10) at −0.20 eV.", "The remaining notes are on the crystal's structure and ground state.", "The crystal lies 13 meV per atom above another structure of this formula, one built by analogy with a form of NbRhP, in space group Pnma."]}, "run_times": {"this_property": ["Our DFT code, r²SCAN single point with density of states (6 atoms, 486 k-points, 3,179-point k-mesh for the density of states): 26 s on 4 vCPUs (Intel Xeon)."]}}